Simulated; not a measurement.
{"formula": "EuCl2·2H2O", "space_group": "C2/c", "property": "magnetic ground state among collinear orders", "method": {"name": "r²SCAN+rVV10", "program": "dft", "known_error": "On compounds whose moments are Eu's in our tests, it told rightly whether a magnet has a net moment or is an antiferromagnet in 40 of 65, gave a net moment to 25 of the 51 antiferromagnets, and gave moments to all 6 that have no magnetic order. Its competing phases and elements may have used any of our builds. Put on one zero, their energies agreed within 0.13 meV per atom in nine of ten, but about one magnetic run in fifty ended in another state."}, "notes": ["The moments are spins alone, and a site's is that within a sphere whose radius is about 0.4 of its atom's shortest bond.", "r²SCAN can make the volume of a compound of divalent Eu 5% too small.", "r²SCAN puts europium's filled 4f states too high, so the real gap may be much wider than r²SCAN's."], "caution": "Some of these results are doubtful; see the notes after them.", "structure": {"cell": {"a": 11.59, "b": 6.316, "c": 6.597, "beta": 106.19}, "sites": [["Eu", "4e", 0, 0.2428, 0.25], ["O", "8f", 0.109, 0.0829, 0.9732], ["H", "8f", 0.1221, 0.1962, 0.8792], ["H", "8f", 0.1898, 0.0448, 0.0574], ["Cl", "8f", 0.1474, 0.4075, 0.6554]], "relaxed_in": "r²SCAN+rVV10", "starting_structure": "a guess, made by putting other elements into another crystal's structure, and relaxing or resizing it with learned potentials"}, "values": {"magnetic_order": "ferromagnetic", "kind_of_order_is_decided_in_this_method": false, "net_moment_μB_per_formula_unit": 7.0, "magnetisation_T": 0.7, "site_moments_μB": {"Eu": 6.82}, "list_of_orders": [{"order": "parallel spins", "energy_meV_per_magnetic_atom": 0}, {"order": "spins opposed in none of the Eu–Eu pairs at 4.50 Å, all at 5.81 Å and 2/3 at 6.60 Å", "energy_meV_per_magnetic_atom": 0.4}, {"order": "spins opposed in all of the Eu–Eu pairs at 4.50 Å, half at 5.81 Å and 1/3 at 6.60 Å", "energy_meV_per_magnetic_atom": 0.4}, {"order": "spins opposed in half of the Eu–Eu pairs at 4.50 Å, half at 5.81 Å and 1/3 at 6.60 Å", "energy_meV_per_magnetic_atom": 0.5}]}, "ground_state": {"method": "r²SCAN+rVV10", "program": "dft", "energy_above_hull_meV_per_atom": 0}, "notes_on_the_results": {"notes": ["By their coarse meshes of k-points, the list's energies can be several meV off.", "The lowest orders that were compared lie within 1 meV per magnetic atom of each other, so in this method the crystal would order only below about 10 K, if at all, unless other pairs of spins couple more strongly.", "The magnetic order is undecided, since the lowest states are too close to rank with confidence. One of them has opposed spins and no net moment, and the values are for another.", "This is the lowest state found from 15 collinear starts. The list's distances and energies, per Eu, are from rougher runs with fewer k-points, on the structure relaxed from parallel spins. With the full k-points, and relaxed only where that promised a gain, the best other state lies 0.4 meV per Eu higher. The gap depends on the order: in r²SCAN+rVV10 and on the same k-points, another state, with opposed spins and no net moment, has a gap that is 0.11 eV wider. The list leaves out further states, from +0.6 up."]}}